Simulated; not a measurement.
{"material": "amorphous Ge₁₈Si₁₇Te₆₅", "family": "chalcogenide glasses", "design": {"Ge": 18, "As": 0, "Sb": 0, "Si": 17, "Ga": 0, "chalcogens": {"Te": 100}}, "nominal_atomic_percent": {"Ge": 18, "Si": 17, "Te": 65.0}, "method": "One small cell of this glass, which a learned potential quenched from the melt. r²SCAN-D3 in the DFT code relaxed the atoms without spin, in a cell whose volume the potential had set, and HSE06 was run on the result. A gap lies between a cell's highest filled and lowest empty levels at Γ. The gap without tail states leaves about four orbitals per hundred atoms out of each band. The formation energy is from the elements' crystals, with no correction. The quench is many orders of magnitude faster than any real melt's, and the glass has no hydrogen or pores, so a deposited film may be denser or lighter. This composition may crystallise or unmix when it is really melted. In tests r²SCAN-D3 lowered the potential's resting cells by 20 to 75 meV/atom, so the potential's structures are approximate.", "check_against_measurements": "None of these values has been checked against measurements.", "atoms_in_the_cell": {"Ge": 14, "Si": 14, "Te": 52}, "shows_crystalline_order": false, "formation_energy_ev_per_atom": 0.028, "r2scan_gap_ev": 0.621, "r2scan_gap_without_tail_states_ev": 1.22, "hse06_gap_ev": 0.972, "hse06_gap_without_tail_states_ev": 1.613, "relaxation": {"converged": true, "steps": 20, "energy_change_ev": -2.595, "largest_force_left_ev_per_angstrom": 0.045}, "structure_from_the_learned_potential": {"cubic_cell_side_angstrom": 14.148, "positions_angstrom": {"Ge": [[14.138, 2.978, 4.414], [10.957, 3.187, 13.39], [11.333, 7.239, 12.668], [9.021, 12.11, 3.043], [2.622, 5.867, 3.834], [6.501, 3.927, 4.363], [8.629, 2.316, 13.193], [7.629, 2.281, 10.958], [4.384, 6.084, 7.278], [8.416, 0.105, 1.999], [8.284, 8.804, 4.504], [0.506, 6.864, 4.904], [7.111, 11.279, 7.609], [6.231, 12.753, 10.716]], "Si": [[0.422, 11.597, 10.084], [13.292, 10.328, 11.574], [0.323, 1.958, 0.934], [12.513, 4.826, 6.74], [7.211, 13.002, 5.944], [10.009, 4.031, 9.675], [0.304, 9.721, 13.49], [8.204, 5.671, 1.08], [3.314, 11.314, 12.948], [5.827, 12.694, 4.103], [2.464, 4.628, 7.274], [13.755, 10.285, 6.678], [2.293, 4.457, 14.144], [4.155, 13.491, 7.25]], "Te": [[8.776, 2.613, 5.062], [0.293, 11.632, 1.031], [6.746, 10.615, 2.931], [9.543, 1.56, 9.31], [4.71, 11.484, 8.814], [6.18, 0.849, 7.054], [2.302, 5.451, 11.889], [2.733, 3.426, 5.019], [12.393, 5.608, 4.316], [10.093, 1.975, 2.772], [9.486, 9.511, 13.057], [13.221, 7.833, 0.388], [0.023, 4.476, 1.161], [6.892, 3.556, 0.581], [7.608, 8.785, 7.057], [11.967, 4.379, 11.24], [1.461, 10.033, 8.389], [10.806, 10.643, 1.908], [7.29, 7.549, 13.902], [8.678, 13.898, 13.604], [7.788, 4.861, 10.601], [4.44, 7.488, 9.308], [2.619, 3.083, 9.26], [12.973, 2.368, 6.776], [4.216, 7.513, 5.106], [0.301, 0.661, 3.09], [12.797, 13.097, 9.047], [10.711, 5.267, 0.928], [2.524, 8.916, 12.622], [10.298, 5.554, 7.693], [5.341, 1.063, 11.096], [0.425, 6.206, 7.624], [11.418, 11.726, 12.386], [6.464, 4.562, 7.013], [10.931, 9.253, 4.388], [11.649, 9.098, 7.307], [8.026, 6.165, 3.589], [5.817, 11.18, 12.773], [5.895, 0.536, 2.563], [12.657, 8.228, 10.414], [3.499, 12.426, 5.015], [8.559, 9.29, 10.394], [9.662, 12.852, 5.509], [12.573, 1.078, 13.703], [2.615, 1.939, 13.994], [2.111, 12.996, 11.422], [2.118, 0.656, 7.881], [3.865, 5.769, 1.467], [8.712, 12.047, 9.637], [13.391, 12.775, 6.351], [3.01, 11.925, 1.254], [0.494, 9.452, 4.463]]}}, "structure_relaxed_by_dft": {"cubic_cell_side_angstrom": 14.148, "positions_angstrom": {"Ge": [[0.035, 2.945, 4.462], [10.909, 3.304, 13.437], [11.144, 7.166, 12.609], [9.168, 12.197, 3.179], [2.696, 5.374, 3.916], [6.687, 3.868, 4.664], [8.572, 2.423, 13.266], [7.558, 2.592, 11.071], [4.393, 5.907, 7.328], [8.436, 0.165, 2.175], [8.344, 8.766, 4.679], [0.447, 6.52, 4.538], [6.919, 10.995, 7.952], [6.577, 13.33, 10.825]], "Si": [[0.449, 11.593, 9.697], [13.209, 10.329, 11.097], [0.262, 1.985, 1.019], [12.456, 4.738, 6.73], [7.289, 12.649, 6.243], [10.098, 4.124, 9.923], [0.236, 9.712, 12.986], [8.081, 5.881, 1.094], [3.223, 11.69, 12.764], [5.988, 12.404, 4.336], [2.45, 4.506, 7.549], [13.963, 10.051, 6.375], [2.14, 4.459, 13.977], [4.25, 13.508, 7.357]], "Te": [[8.991, 2.653, 5.367], [14.061, 11.933, 0.134], [7.072, 10.537, 2.874], [9.439, 1.712, 9.479], [4.764, 11.845, 9.297], [6.382, 0.681, 7.149], [2.232, 5.54, 11.712], [2.729, 3.005, 5.472], [12.058, 5.658, 4.408], [10.092, 2.013, 2.946], [9.488, 9.665, 13.23], [13.343, 7.758, 14.131], [14.135, 4.501, 1.222], [6.851, 3.701, 0.612], [6.823, 8.407, 7.403], [12.173, 4.334, 11.358], [1.666, 10.038, 8.119], [11.213, 11.069, 2.145], [7.151, 7.845, 14.051], [8.692, 14.01, 13.769], [8.033, 5.176, 10.943], [4.782, 7.608, 9.235], [2.258, 3.177, 9.681], [12.954, 2.311, 6.82], [4.111, 7.228, 5.077], [0.496, 0.655, 3.148], [12.792, 12.903, 8.466], [10.614, 5.511, 0.793], [2.651, 9.25, 12.464], [10.404, 5.587, 7.907], [5.243, 1.537, 11.102], [0.492, 6.203, 7.262], [11.378, 11.732, 12.092], [6.669, 4.64, 7.236], [10.974, 8.888, 3.851], [11.822, 9.004, 7.238], [8.012, 6.208, 3.651], [5.694, 11.929, 12.966], [5.934, 0.313, 2.882], [12.575, 8.224, 9.898], [3.67, 12.116, 5.262], [8.265, 8.961, 10.798], [9.716, 12.501, 5.712], [12.236, 1.149, 14.126], [2.428, 1.946, 13.832], [1.954, 13.177, 11.053], [2.19, 0.752, 7.667], [3.657, 5.752, 1.463], [9.068, 11.235, 9.397], [13.537, 12.494, 5.851], [2.543, 12.311, 0.947], [0.611, 9.147, 4.145]]}}, "run_times": ["a learned potential's quench at 0.5 K/ps in LAMMPS, 4 melts to a run, 4 runs (400 atoms): 6,172 to 6,231 s each on 4 vCPUs (AMD EPYC).", "a learned potential's quench of 6 small cells in LAMMPS (80 atoms): 215 s on 4 vCPUs (AMD EPYC).", "r²SCAN-D3 relaxation, 6 runs (78 to 82 atoms): 133 to 481 s each on 16 vCPUs (AMD EPYC, Intel Xeon).", "r²SCAN-D3 single point, 6 runs (78 to 82 atoms): 9 to 24 s each on 16 vCPUs (AMD EPYC, Intel Xeon).", "HSE06 single point, 6 runs (78 to 82 atoms): 29 to 47 s each on 16 vCPUs (AMD EPYC, Intel Xeon)."]}